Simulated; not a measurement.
{"series": "Thermal ALD from Rh(acac)3 and Si2H6", "what_changes": "the film or its face", "about": "These values are gathered from the members' own records, and the series may have further members that aren't given here. A pair of members is compared in the methods that have both. The methods disagree on it if two put it in opposite orders, each by more than any stated margin, and it's otherwise too close to tell if one is within that margin. Signs are counted likewise. A percentage is null where the mean size is within the margin. Agreement between methods doesn't show that they're right.", "quantities": [{"quantity": "the lowest temperature at which one dose of the precursor by itself leaves a C atom a nm² in broken ligands, in K", "methods_and_checks": ["Our own mean-field simulations of thermal ALD on one face of the film, every 25 °C from 50 to 650 °C, with rate constants from plane-wave DFT: rev-vdW-DF2's structures and vibrations, and each functional's single points. Doses are 10 Pa of the precursor for 2 s and 100 Pa of each co-reactant for 10 s. optB88-vdW is close kin to rev-vdW-DF2, and RPBE has no dispersion, which can give a molecule a false barrier to landing. The model has only the film's own surface and buries free carbon only where a quantity says so, so it can miss the decomposition that ends a real window. It assumes that by-products never return, so that an uphill cycle can run, that a dose of Si or B limits itself, and that just one layer of a compound film can react in a cycle, and mixes freely. It also assumes that H and a co-reactant's own species don't crowd the precursor's, though in DFT's layers they do. Many windows rest on that, so a note gives rev-vdW-DF2's value with shared crowding where it differs. Each cycle has its own list of steps, whose choice can change a carbon-bearing precursor's growth hundreds of times, and decide whether there is any. A full layer can jam, since a step's products need their whole size in it, which can give a false lack of growth. Growth can be very sensitive to those sizes: making one residue 7% smaller cut one cycle's a hundredfold, and giving fragments that differ only in H their own sizes, in place of one, moved some onsets by over 200 K, in several functionals alike. Growth counts as the film's where it's near its composition, the precursor doesn't go on depositing with its residues, and no one foreign solid stays favoured, with over one atom a nm² of its foreign elements on the face, through all the doses (in unlimited growth, the precursor's) of the last cycle, or of most of the last ones where they swing. One usually is after some dose, so a real film may be impure. Growth doesn't count as self-limited where a longer dose of the precursor, or of a co-reactant with Al or Zn, was found to raise the deposit steeply, to several layers. All four functionals put every checked deposition from a halide, a carbonyl or RuO4 too far uphill, by about half of its enthalpy's mean size, so a lack of growth, or etching, may be false even where they agree. This model missed our pass mark against published processes (70% of each outcome right, and temperatures within 50 K, better than guessing their median and 75% in order). So did an earlier version, whose cases guided its changes. It ran at its own doses, on flat faces, and is fitted to no case, but wasn't built blind to any. Growth counted, self-limited or not, at any temperature that the paper tried, unless one foreign solid stayed favoured. The figures are rev-vdW-DF2's. Its new cases are too few for a pass. Of 6 processes that grew the metal, it grew it in 3, but all of those are just old cases with one more dose. In 6 that grew an oxide or a nitride, it grew no metal, but nothing else either. For 7 precursors, its temperatures of decomposition were a mean 219 K from the published ones (42% of the absolute temperature; +162 K with its sign), or 120 K (23%; +40 K) if their carbon can become graphite, against 85 K for guessing their median. Many of the published ones are only upper bounds, and one is disputed. On the old cases, which are no test of the changes, it grew the metal in 19 of the 24 that did (RPBE in 4, and rev-vdW-DF2 in 2 if every adsorbate crowds every other), and wrongly in 3 of the 11 that didn't. It was off by 78 K (16%; +58 K) in 18 lowest reported temperatures of growth, against 47 K for guessing, and by 267 K (50%; +255 K) in 8 of decomposition, or 126 K (24%; +37 K) with graphite, against 86 K. Temperatures outside 50 to 650 °C count as those ends, and without graphite 9 of the 15 precursors didn't decompose below 650 °C. Most of the processes that grew the metal burn the ligands of Ru, Rh or Ir, and none confirms the model's growth from a chloride, or of a silicide or an aluminide. The model also missed our pass mark on published processes for Co, Cu, Ni, Pt, W and four nitrides, with no silicide or aluminide among them. They were listed beforehand, but the model was then changed after runs on closely related cycles, and a few weren't calculated. In rev-vdW-DF2 it grew the metal in 13 of 15 that did (7 if every adsorbate crowds every other, and 4 in RPBE), though two of those were only a Cu precursor's own decomposition. The count stayed at 13 until more of nitrogen's steps were added, which made it 14, but that came after these results had been seen, so the gain is no test. It grew the metal in just 2 of 12 more that had been set aside as poorer tests. It grew a conducting nitride in 2 of 10 that did, and only from 450 °C. Of 28 that gave an oxide, another nitride or nothing, it wrongly grew the conductor in 11 (4 with that crowding), and nothing in 14. With O₂ or O₃ as the only co-reactant, all 12 processes of Co, Cu, Ni and W really gave oxides, but it gave the metal in 7. It was off by a mean 122 K (23% of the absolute temperature; +89 K with its sign) in 11 lowest reported temperatures of growth, most of all on the nitrides, against 79 K for guessing their median. In 11 temperatures of decomposition, many only bounds and none on Cu or Ni, it was off by 264 K (51%; +264 K), or 135 K (26%; +84 K) with graphite, against 66 K. Those figures count as 650 °C the 2 that didn't grow below that, and the 7 that didn't decompose (1 with graphite)."], "members": [{"member": "MnP-type RhSi(011)", "note": "None up to 923 K in RPBE. Perhaps lower in rev-vdW-DF2, r²SCAN+rVV10 and optB88-vdW. Any metal from the precursor by itself grows at this compound face's rates, though it would soon cover the face, so such growth may be false. The precursor's carbon has no sink in the model's main runs, so any that stays shuts the face, and limits the growth by assumption. A lack of deposition by the precursor alone, or a window's upper end, is therefore no sign that it's stable. In the other limit, if its carbon can also become graphite with no barrier, which may be too easy, the precursor alone first goes on depositing at 375 °C in rev-vdW-DF2. Only bare C atoms and chains become graphite, so any other fragments can jam the face, and delay that by over 100 K.", "rev-vdW-DF2": 323.0, "r²SCAN+rVV10": 323.0, "optB88-vdW": 323.0}, {"member": "Rh(100)", "note": "None up to 923 K in RPBE. Perhaps lower in rev-vdW-DF2, r²SCAN+rVV10 and optB88-vdW. The precursor's carbon has no sink in the model's main runs, so any that stays shuts the face, and limits the growth by assumption. A lack of deposition by the precursor alone, or a window's upper end, is therefore no sign that it's stable. In the other limit, if its carbon can also become graphite with no barrier, which may be too easy, the precursor alone first goes on depositing at 225 °C in rev-vdW-DF2. Only bare C atoms and chains become graphite, so any other fragments can jam the face, and delay that by over 100 K.", "rev-vdW-DF2": 323.0, "r²SCAN+rVV10": 323.0, "optB88-vdW": 323.0}, {"member": "Rh(111)", "note": "None up to 923 K in RPBE. Perhaps lower in rev-vdW-DF2, r²SCAN+rVV10 and optB88-vdW. The precursor's carbon has no sink in the model's main runs, so any that stays shuts the face, and limits the growth by assumption. A lack of deposition by the precursor alone, or a window's upper end, is therefore no sign that it's stable. In the other limit, if its carbon can also become graphite with no barrier, which may be too easy, the precursor alone first goes on depositing at 225 °C in rev-vdW-DF2. Only bare C atoms and chains become graphite, so any other fragments can jam the face, and delay that by over 100 K.", "rev-vdW-DF2": 323.0, "r²SCAN+rVV10": 323.0, "optB88-vdW": 323.0}, {"member": "Rh(211)", "note": "None up to 923 K in RPBE. Perhaps lower in rev-vdW-DF2, r²SCAN+rVV10 and optB88-vdW. In the model all sites are alike, and each fragment and top has the best place that was found, so on this face every site can act as the step's edge, and the terraces have no paths of their own. The precursor's carbon has no sink in the model's main runs, so any that stays shuts the face, and limits the growth by assumption. A lack of deposition by the precursor alone, or a window's upper end, is therefore no sign that it's stable. In the other limit, if its carbon can also become graphite with no barrier, which may be too easy, the precursor alone first goes on depositing at 200 °C in rev-vdW-DF2. Only bare C atoms and chains become graphite, so any other fragments can jam the face, and delay that by over 100 K. Near or below the simulated amounts of C*, DFT's layers rebuild the face or react, so their saturation is unsure, and a real face may go on reacting.", "rev-vdW-DF2": 323.0, "r²SCAN+rVV10": 323.0, "optB88-vdW": 323.0}], "agreement": {"margin": 25.0, "all methods": {"on_each_member's_sign": {"agree": 4, "disagree": 0}, "on_each_pair's_order": {"agree": 0, "disagree": 0, "too_close_to_tell": 6}}, "r²SCAN+rVV10 against rev-vdW-DF2": {"on_each_member's_sign": {"agree": 4, "disagree": 0}, "on_each_pair's_order": {"agree": 0, "disagree": 0, "too_close_to_tell": 6}, "mean_difference": 0.0, "mean_absolute_difference_as_percent_of_the_mean_size": 0.0, "mean_absolute_difference_in_changes_between_members_as_percent_of_their_mean_size": null}, "optB88-vdW against rev-vdW-DF2": {"on_each_member's_sign": {"agree": 4, "disagree": 0}, "on_each_pair's_order": {"agree": 0, "disagree": 0, "too_close_to_tell": 6}, "mean_difference": 0.0, "mean_absolute_difference_as_percent_of_the_mean_size": 0.0, "mean_absolute_difference_in_changes_between_members_as_percent_of_their_mean_size": null}}}, {"quantity": "the lowest temperature at which the precursor by itself goes on depositing if its carbon can also become graphite with no barrier, in K", "methods_and_checks": ["Our own mean-field simulations of thermal ALD on one face of the film, every 25 °C from 50 to 650 °C, with rate constants from plane-wave DFT: rev-vdW-DF2's structures and vibrations, and each functional's single points. Doses are 10 Pa of the precursor for 2 s and 100 Pa of each co-reactant for 10 s. optB88-vdW is close kin to rev-vdW-DF2, and RPBE has no dispersion, which can give a molecule a false barrier to landing. The model has only the film's own surface and buries free carbon only where a quantity says so, so it can miss the decomposition that ends a real window. It assumes that by-products never return, so that an uphill cycle can run, that a dose of Si or B limits itself, and that just one layer of a compound film can react in a cycle, and mixes freely. It also assumes that H and a co-reactant's own species don't crowd the precursor's, though in DFT's layers they do. Many windows rest on that, so a note gives rev-vdW-DF2's value with shared crowding where it differs. Each cycle has its own list of steps, whose choice can change a carbon-bearing precursor's growth hundreds of times, and decide whether there is any. A full layer can jam, since a step's products need their whole size in it, which can give a false lack of growth. Growth can be very sensitive to those sizes: making one residue 7% smaller cut one cycle's a hundredfold, and giving fragments that differ only in H their own sizes, in place of one, moved some onsets by over 200 K, in several functionals alike. Growth counts as the film's where it's near its composition, the precursor doesn't go on depositing with its residues, and no one foreign solid stays favoured, with over one atom a nm² of its foreign elements on the face, through all the doses (in unlimited growth, the precursor's) of the last cycle, or of most of the last ones where they swing. One usually is after some dose, so a real film may be impure. Growth doesn't count as self-limited where a longer dose of the precursor, or of a co-reactant with Al or Zn, was found to raise the deposit steeply, to several layers. All four functionals put every checked deposition from a halide, a carbonyl or RuO4 too far uphill, by about half of its enthalpy's mean size, so a lack of growth, or etching, may be false even where they agree. This model missed our pass mark against published processes (70% of each outcome right, and temperatures within 50 K, better than guessing their median and 75% in order). So did an earlier version, whose cases guided its changes. It ran at its own doses, on flat faces, and is fitted to no case, but wasn't built blind to any. Growth counted, self-limited or not, at any temperature that the paper tried, unless one foreign solid stayed favoured. The figures are rev-vdW-DF2's. Its new cases are too few for a pass. Of 6 processes that grew the metal, it grew it in 3, but all of those are just old cases with one more dose. In 6 that grew an oxide or a nitride, it grew no metal, but nothing else either. For 7 precursors, its temperatures of decomposition were a mean 219 K from the published ones (42% of the absolute temperature; +162 K with its sign), or 120 K (23%; +40 K) if their carbon can become graphite, against 85 K for guessing their median. Many of the published ones are only upper bounds, and one is disputed. On the old cases, which are no test of the changes, it grew the metal in 19 of the 24 that did (RPBE in 4, and rev-vdW-DF2 in 2 if every adsorbate crowds every other), and wrongly in 3 of the 11 that didn't. It was off by 78 K (16%; +58 K) in 18 lowest reported temperatures of growth, against 47 K for guessing, and by 267 K (50%; +255 K) in 8 of decomposition, or 126 K (24%; +37 K) with graphite, against 86 K. Temperatures outside 50 to 650 °C count as those ends, and without graphite 9 of the 15 precursors didn't decompose below 650 °C. Most of the processes that grew the metal burn the ligands of Ru, Rh or Ir, and none confirms the model's growth from a chloride, or of a silicide or an aluminide. The model also missed our pass mark on published processes for Co, Cu, Ni, Pt, W and four nitrides, with no silicide or aluminide among them. They were listed beforehand, but the model was then changed after runs on closely related cycles, and a few weren't calculated. In rev-vdW-DF2 it grew the metal in 13 of 15 that did (7 if every adsorbate crowds every other, and 4 in RPBE), though two of those were only a Cu precursor's own decomposition. The count stayed at 13 until more of nitrogen's steps were added, which made it 14, but that came after these results had been seen, so the gain is no test. It grew the metal in just 2 of 12 more that had been set aside as poorer tests. It grew a conducting nitride in 2 of 10 that did, and only from 450 °C. Of 28 that gave an oxide, another nitride or nothing, it wrongly grew the conductor in 11 (4 with that crowding), and nothing in 14. With O₂ or O₃ as the only co-reactant, all 12 processes of Co, Cu, Ni and W really gave oxides, but it gave the metal in 7. It was off by a mean 122 K (23% of the absolute temperature; +89 K with its sign) in 11 lowest reported temperatures of growth, most of all on the nitrides, against 79 K for guessing their median. In 11 temperatures of decomposition, many only bounds and none on Cu or Ni, it was off by 264 K (51%; +264 K), or 135 K (26%; +84 K) with graphite, against 66 K. Those figures count as 650 °C the 2 that didn't grow below that, and the 7 that didn't decompose (1 with graphite)."], "members": [{"member": "MnP-type RhSi(011)", "note": "No temperature can be given in RPBE. Any metal from the precursor by itself grows at this compound face's rates, though it would soon cover the face, so such growth may be false. The precursor's carbon has no sink in the model's main runs, so any that stays shuts the face, and limits the growth by assumption. A lack of deposition by the precursor alone, or a window's upper end, is therefore no sign that it's stable. In the other limit, if its carbon can also become graphite with no barrier, which may be too easy, the precursor alone first goes on depositing at 375 °C in rev-vdW-DF2. Only bare C atoms and chains become graphite, so any other fragments can jam the face, and delay that by over 100 K.", "rev-vdW-DF2": 648.0, "r²SCAN+rVV10": 923.0, "optB88-vdW": 923.0}, {"member": "Rh(100)", "note": "No temperature can be given in RPBE. The precursor's carbon has no sink in the model's main runs, so any that stays shuts the face, and limits the growth by assumption. A lack of deposition by the precursor alone, or a window's upper end, is therefore no sign that it's stable. In the other limit, if its carbon can also become graphite with no barrier, which may be too easy, the precursor alone first goes on depositing at 225 °C in rev-vdW-DF2. Only bare C atoms and chains become graphite, so any other fragments can jam the face, and delay that by over 100 K.", "rev-vdW-DF2": 498.0, "r²SCAN+rVV10": 523.0, "optB88-vdW": 473.0}, {"member": "Rh(111)", "note": "No temperature can be given in RPBE. The precursor's carbon has no sink in the model's main runs, so any that stays shuts the face, and limits the growth by assumption. A lack of deposition by the precursor alone, or a window's upper end, is therefore no sign that it's stable. In the other limit, if its carbon can also become graphite with no barrier, which may be too easy, the precursor alone first goes on depositing at 225 °C in rev-vdW-DF2. Only bare C atoms and chains become graphite, so any other fragments can jam the face, and delay that by over 100 K.", "rev-vdW-DF2": 498.0, "r²SCAN+rVV10": 498.0, "optB88-vdW": 473.0}, {"member": "Rh(211)", "note": "No temperature can be given in RPBE. In the model all sites are alike, and each fragment and top has the best place that was found, so on this face every site can act as the step's edge, and the terraces have no paths of their own. The precursor's carbon has no sink in the model's main runs, so any that stays shuts the face, and limits the growth by assumption. A lack of deposition by the precursor alone, or a window's upper end, is therefore no sign that it's stable. In the other limit, if its carbon can also become graphite with no barrier, which may be too easy, the precursor alone first goes on depositing at 200 °C in rev-vdW-DF2. Only bare C atoms and chains become graphite, so any other fragments can jam the face, and delay that by over 100 K. Near or below the simulated amounts of C*, DFT's layers rebuild the face or react, so their saturation is unsure, and a real face may go on reacting.", "rev-vdW-DF2": 473.0, "r²SCAN+rVV10": 523.0, "optB88-vdW": 473.0}], "agreement": {"margin": 25.0, "all methods": {"on_each_member's_sign": {"agree": 4, "disagree": 0}, "on_each_pair's_order": {"agree": 3, "disagree": 0, "too_close_to_tell": 3}}, "r²SCAN+rVV10 against rev-vdW-DF2": {"on_each_member's_sign": {"agree": 4, "disagree": 0}, "on_each_pair's_order": {"agree": 3, "disagree": 0, "too_close_to_tell": 3}, "mean_difference": 87.5, "mean_absolute_difference_as_percent_of_the_mean_size": 16.5, "mean_absolute_difference_in_changes_between_members_as_percent_of_their_mean_size": 161.9}, "optB88-vdW against rev-vdW-DF2": {"on_each_member's_sign": {"agree": 4, "disagree": 0}, "on_each_pair's_order": {"agree": 3, "disagree": 0, "too_close_to_tell": 3}, "mean_difference": 56.2, "mean_absolute_difference_as_percent_of_the_mean_size": 15.4, "mean_absolute_difference_in_changes_between_members_as_percent_of_their_mean_size": 176.2}}}, {"quantity": "the width of the film's window of self-limited growth up to 400 °C, in K (25 for each temperature in it)", "methods_and_checks": ["Our own mean-field simulations of thermal ALD on one face of the film, every 25 °C from 50 to 650 °C, with rate constants from plane-wave DFT: rev-vdW-DF2's structures and vibrations, and each functional's single points. Doses are 10 Pa of the precursor for 2 s and 100 Pa of each co-reactant for 10 s. optB88-vdW is close kin to rev-vdW-DF2, and RPBE has no dispersion, which can give a molecule a false barrier to landing. The model has only the film's own surface and buries free carbon only where a quantity says so, so it can miss the decomposition that ends a real window. It assumes that by-products never return, so that an uphill cycle can run, that a dose of Si or B limits itself, and that just one layer of a compound film can react in a cycle, and mixes freely. It also assumes that H and a co-reactant's own species don't crowd the precursor's, though in DFT's layers they do. Many windows rest on that, so a note gives rev-vdW-DF2's value with shared crowding where it differs. Each cycle has its own list of steps, whose choice can change a carbon-bearing precursor's growth hundreds of times, and decide whether there is any. A full layer can jam, since a step's products need their whole size in it, which can give a false lack of growth. Growth can be very sensitive to those sizes: making one residue 7% smaller cut one cycle's a hundredfold, and giving fragments that differ only in H their own sizes, in place of one, moved some onsets by over 200 K, in several functionals alike. Growth counts as the film's where it's near its composition, the precursor doesn't go on depositing with its residues, and no one foreign solid stays favoured, with over one atom a nm² of its foreign elements on the face, through all the doses (in unlimited growth, the precursor's) of the last cycle, or of most of the last ones where they swing. One usually is after some dose, so a real film may be impure. Growth doesn't count as self-limited where a longer dose of the precursor, or of a co-reactant with Al or Zn, was found to raise the deposit steeply, to several layers. All four functionals put every checked deposition from a halide, a carbonyl or RuO4 too far uphill, by about half of its enthalpy's mean size, so a lack of growth, or etching, may be false even where they agree. This model missed our pass mark against published processes (70% of each outcome right, and temperatures within 50 K, better than guessing their median and 75% in order). So did an earlier version, whose cases guided its changes. It ran at its own doses, on flat faces, and is fitted to no case, but wasn't built blind to any. Growth counted, self-limited or not, at any temperature that the paper tried, unless one foreign solid stayed favoured. The figures are rev-vdW-DF2's. Its new cases are too few for a pass. Of 6 processes that grew the metal, it grew it in 3, but all of those are just old cases with one more dose. In 6 that grew an oxide or a nitride, it grew no metal, but nothing else either. For 7 precursors, its temperatures of decomposition were a mean 219 K from the published ones (42% of the absolute temperature; +162 K with its sign), or 120 K (23%; +40 K) if their carbon can become graphite, against 85 K for guessing their median. Many of the published ones are only upper bounds, and one is disputed. On the old cases, which are no test of the changes, it grew the metal in 19 of the 24 that did (RPBE in 4, and rev-vdW-DF2 in 2 if every adsorbate crowds every other), and wrongly in 3 of the 11 that didn't. It was off by 78 K (16%; +58 K) in 18 lowest reported temperatures of growth, against 47 K for guessing, and by 267 K (50%; +255 K) in 8 of decomposition, or 126 K (24%; +37 K) with graphite, against 86 K. Temperatures outside 50 to 650 °C count as those ends, and without graphite 9 of the 15 precursors didn't decompose below 650 °C. Most of the processes that grew the metal burn the ligands of Ru, Rh or Ir, and none confirms the model's growth from a chloride, or of a silicide or an aluminide. The model also missed our pass mark on published processes for Co, Cu, Ni, Pt, W and four nitrides, with no silicide or aluminide among them. They were listed beforehand, but the model was then changed after runs on closely related cycles, and a few weren't calculated. In rev-vdW-DF2 it grew the metal in 13 of 15 that did (7 if every adsorbate crowds every other, and 4 in RPBE), though two of those were only a Cu precursor's own decomposition. The count stayed at 13 until more of nitrogen's steps were added, which made it 14, but that came after these results had been seen, so the gain is no test. It grew the metal in just 2 of 12 more that had been set aside as poorer tests. It grew a conducting nitride in 2 of 10 that did, and only from 450 °C. Of 28 that gave an oxide, another nitride or nothing, it wrongly grew the conductor in 11 (4 with that crowding), and nothing in 14. With O₂ or O₃ as the only co-reactant, all 12 processes of Co, Cu, Ni and W really gave oxides, but it gave the metal in 7. It was off by a mean 122 K (23% of the absolute temperature; +89 K with its sign) in 11 lowest reported temperatures of growth, most of all on the nitrides, against 79 K for guessing their median. In 11 temperatures of decomposition, many only bounds and none on Cu or Ni, it was off by 264 K (51%; +264 K), or 135 K (26%; +84 K) with graphite, against 66 K. Those figures count as 650 °C the 2 that didn't grow below that, and the 7 that didn't decompose (1 with graphite)."], "members": [{"member": "MnP-type RhSi(011)", "note": "Any metal from the precursor by itself grows at this compound face's rates, though it would soon cover the face, so such growth may be false. The precursor's carbon has no sink in the model's main runs, so any that stays shuts the face, and limits the growth by assumption. A lack of deposition by the precursor alone, or a window's upper end, is therefore no sign that it's stable. In the other limit, if its carbon can also become graphite with no barrier, which may be too easy, the precursor alone first goes on depositing at 375 °C in rev-vdW-DF2. Only bare C atoms and chains become graphite, so any other fragments can jam the face, and delay that by over 100 K. Growth counts as self-limited at 475 to 500 °C in rev-vdW-DF2, though it's unlimited at a lower temperature. Only thresholds tell the two apart, so it may still rise in step with the dose.", "rev-vdW-DF2": 0.0, "r²SCAN+rVV10": 0.0, "optB88-vdW": 0.0, "RPBE": 0.0}, {"member": "Rh(100)", "note": "The precursor's carbon has no sink in the model's main runs, so any that stays shuts the face, and limits the growth by assumption. A lack of deposition by the precursor alone, or a window's upper end, is therefore no sign that it's stable. In the other limit, if its carbon can also become graphite with no barrier, which may be too easy, the precursor alone first goes on depositing at 225 °C in rev-vdW-DF2. Only bare C atoms and chains become graphite, so any other fragments can jam the face, and delay that by over 100 K.", "rev-vdW-DF2": 0.0, "r²SCAN+rVV10": 0.0, "optB88-vdW": 0.0, "RPBE": 0.0}, {"member": "Rh(111)", "note": "The precursor's carbon has no sink in the model's main runs, so any that stays shuts the face, and limits the growth by assumption. A lack of deposition by the precursor alone, or a window's upper end, is therefore no sign that it's stable. In the other limit, if its carbon can also become graphite with no barrier, which may be too easy, the precursor alone first goes on depositing at 225 °C in rev-vdW-DF2. Only bare C atoms and chains become graphite, so any other fragments can jam the face, and delay that by over 100 K.", "rev-vdW-DF2": 0.0, "r²SCAN+rVV10": 0.0, "optB88-vdW": 0.0, "RPBE": 0.0}, {"member": "Rh(211)", "note": "In the model all sites are alike, and each fragment and top has the best place that was found, so on this face every site can act as the step's edge, and the terraces have no paths of their own. The precursor's carbon has no sink in the model's main runs, so any that stays shuts the face, and limits the growth by assumption. A lack of deposition by the precursor alone, or a window's upper end, is therefore no sign that it's stable. In the other limit, if its carbon can also become graphite with no barrier, which may be too easy, the precursor alone first goes on depositing at 200 °C in rev-vdW-DF2. Only bare C atoms and chains become graphite, so any other fragments can jam the face, and delay that by over 100 K. Near or below the simulated amounts of C* and Si*, DFT's layers rebuild the face or react, so their saturation is unsure, and a real face may go on reacting.", "rev-vdW-DF2": 0.0, "r²SCAN+rVV10": 0.0, "optB88-vdW": 0.0, "RPBE": 0.0}], "agreement": {"margin": 25.0, "all methods but RPBE": {"on_each_member's_sign": {"agree": 0, "disagree": 0, "too_close_to_tell": 4}, "on_each_pair's_order": {"agree": 0, "disagree": 0, "too_close_to_tell": 6}}, "all methods": {"on_each_member's_sign": {"agree": 0, "disagree": 0, "too_close_to_tell": 4}, "on_each_pair's_order": {"agree": 0, "disagree": 0, "too_close_to_tell": 6}}, "r²SCAN+rVV10 against rev-vdW-DF2": {"on_each_member's_sign": {"agree": 0, "disagree": 0, "too_close_to_tell": 4}, "on_each_pair's_order": {"agree": 0, "disagree": 0, "too_close_to_tell": 6}, "mean_difference": 0.0, "mean_absolute_difference_as_percent_of_the_mean_size": null, "mean_absolute_difference_in_changes_between_members_as_percent_of_their_mean_size": null}, "optB88-vdW against rev-vdW-DF2": {"on_each_member's_sign": {"agree": 0, "disagree": 0, "too_close_to_tell": 4}, "on_each_pair's_order": {"agree": 0, "disagree": 0, "too_close_to_tell": 6}, "mean_difference": 0.0, "mean_absolute_difference_as_percent_of_the_mean_size": null, "mean_absolute_difference_in_changes_between_members_as_percent_of_their_mean_size": null}, "RPBE against rev-vdW-DF2": {"on_each_member's_sign": {"agree": 0, "disagree": 0, "too_close_to_tell": 4}, "on_each_pair's_order": {"agree": 0, "disagree": 0, "too_close_to_tell": 6}, "mean_difference": 0.0, "mean_absolute_difference_as_percent_of_the_mean_size": null, "mean_absolute_difference_in_changes_between_members_as_percent_of_their_mean_size": null}}}]}